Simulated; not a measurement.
{"interface": "coincidence interface of Mo(110) with Si-terminated 3C-SiC(111)", "series": ["Clean interfaces of Mo(110) with liners and caps", "Clean interfaces of conductors with Si-terminated 3C-SiC(111)"], "method": "Plane-wave PAW r²SCAN in our DFT code, at 0 K, with a smooth cutoff centred on 450 eV. The cell is a superlattice of 150 atoms and 84 Å², with no vacuum. The wire, Mo, has its own lattice, and its partner is strained to fit. The atoms and the period were relaxed with 3×3 k-points in the plane and 0.25 eV of Gaussian smearing. The works are from single points with 5×4 k-points and 0.2 eV, extrapolated to no smearing, each with a search for lower electronic states, magnetic ones included. The superlattice's k-points are staggered along z on purpose, for which our DFT code can warn of an asymmetric mesh. A parted cell has 13 Å of vacuum and a dipole correction, and was shaken and relaxed, with the atoms at the superlattice's second interface held. No reconstruction of a bare face was searched for. r²SCAN+rVV10, PBEsol and RPBE are single points on those structures, scaled to their own volumes of Mo.", "search": "The learned potentials PET-MAD-XS and PET-MAD proposed forms of a slab, in two independent searches. They made 88 relaxations and 96 short anneals, over translations of one crystal and over the number of Mo atoms at the interface. DFT's low forms then had 8 anneals of 20 ps on another learned potential. The orientation and the partner's termination were chosen, and not searched. The interface was kept sharp, so mixing and reaction weren't tried. r²SCAN relaxed 8 of the forms. The lowest (on the finer mesh, where several were close), or a more symmetric one within 0.03 eV of it, was closed into the superlattice, whose second interface is as cut. That was relaxed again when shaken, and with the potential's likeliest vacancies and extra Mo atoms. Nothing there was over 0.05 eV lower.", "known_errors": "On the same structures of nine interfaces with small repeats and no magnetic metal, two of them with compound wires, VASP's r²SCAN (with rVV10 for one), on other k-points, gave works of separation within 0.05 J/m², and within 1.4%, of our DFT code's. In 12 interfaces with elemental wires that were drawn at random, and in five on SiO2, further anneals of twice the length, from another seed, found no form over 0.05 eV lower. No conductor's thickness was tested. A real liner is often amorphous, off its formula, oxidised or mixed with the wire, and a small cell has no widely spaced misfit dislocations.", "lab_check": "This sort missed its lab check, of works of adhesion. Differences between pairs were off by 1.35 J/m², or 143% of their measured size. Ours was the weakest of the one to three interfaces that we calculated for a pair. Those are at 0 K, and their bare faces can be far more reactive than real ones, while most measurements were made hot.", "doubts": ["Some of these results are doubtful; see the notes after them."], "works": {"about": "The work of adhesion parts the two materials, and leaves a perfect face of Mo, for which any atoms come from or go to its bulk. Where the interface had moved the partner's atoms far, its face was also relaxed as cut, and the lower one counts. The work of separation leaves each face with the atoms that it had at the interface, in the nearest minimum, which needn't be their lowest. The last work parts the wire itself, and leaves its 10 nearest atoms in the cell on the partner, in the nearest minimum.", "work_of_adhesion_J_m2": {"r²SCAN": 3.71, "r²SCAN+rVV10": 4.25, "PBEsol": 4.23, "RPBE": 3.32}, "work_of_separation_J_m2": {"r²SCAN": 4.15, "r²SCAN+rVV10": 4.71, "PBEsol": 4.69, "RPBE": 3.7}, "work_of_parting_within_the_wire_J_m2": {"r²SCAN": 5.89, "r²SCAN+rVV10": 6.52, "PBEsol": 6.18, "RPBE": 5.27}, "with_a_thicker_partner": {"about": "The change in r²SCAN's work of adhesion, on the relaxations' mesh, when the partner's middle is repeated and both cells are relaxed again.", "changes": [{"partner_thickness_A": 17.7, "J_m2": -0.01, "percent": -0.4}]}, "weaker_cut_by_the_works_of_separation_and_of_parting": {"between the materials": ["r²SCAN", "r²SCAN+rVV10", "PBEsol", "RPBE"]}}, "r²SCAN": {"surface_cells_of_wire_and_partner": [6, 5], "angle_between_their_shortest_lattice_vectors_deg": 19.5, "wire_strain_percent": 0, "partner_principal_strains_percent": [2.3, 0.2], "wire_thickness_A": 13.0, "partner_thickness_A": 10.2, "wire_atoms_in_a_full_layer": 12, "wire_atoms_added_at_the_interface": -2, "wires_outer_layers": [{"atoms": 10, "spacing_from_the_partners_first_layer_A": 1.9}], "pairs_across_the_interface": {"Mo-C": {"shortest_A": 2.52, "within_2.76_A": {"pairs_per_nm2": 11.9, "mean_A": 2.53}}, "Mo-Si": {"shortest_A": 2.52, "within_3.18_A": {"pairs_per_nm2": 35.6, "mean_A": 2.62}}}, "layers": {"the wire's first layer": {"Mo": {"atoms": 10, "bader_charge_e": 0.22, "range_of_heights_A": 0.03}}, "the partner's first layer": {"Si": {"atoms": 10, "bader_charge_e": 1.89, "range_of_heights_A": 0.04}}, "the wire's middle": {"Mo": {"atoms": 24, "bader_charge_e": 0.0}}, "the partner's middle": {"C": {"atoms": 20, "bader_charge_e": -2.85}, "Si": {"atoms": 20, "bader_charge_e": 2.86}}}, "work_functions_of_the_bare_faces_eV": {"wire": 4.59}, "sum_of_the_sizes_of_the_atoms_moments_muB": {"joined": 0.0, "parted between the materials": 9.8, "parted within the wire": 9.5}, "with_more_or_fewer_of_the_wires_atoms": {"about": "These are on the relaxations' mesh, with atoms taken from or given to bulk Mo. The search's slabs have only about 8 Å of the wire, with a free face, and could slide and rebuild. The defects began in the wire's first two layers, and were relaxed with the period and the second interface held, so the two can differ.", "lowest_formation_energy_found_in_the_superlattice_eV": {"vacancy": 1.1, "extra atom": 1.99}, "lowest_slab_found_by_atoms_added_eV": {"-2": 0.0, "-1": 1.9}}}, "structure": {"about": "The superlattice's repeat, relaxed in r²SCAN, in Å. The interface is at z = 11.57, with the wire below it, and x is the wire's [-111].", "cell": [[2.729, -7.718, 0.0], [10.914, 0.0, 0.0], [0.109, -0.55, 23.147]], "atoms": ["Mo 3.092 -3.442 1.676", "Mo 8.549 -3.442 1.676", "Mo 12.231 -5.991 1.687", "Mo 6.774 -5.991 1.687", "Mo 11.282 -3.421 1.716", "Mo 5.825 -3.421 1.716", "Mo 2.185 -0.871 1.719", "Mo 7.642 -0.871 1.719", "Mo 4.037 -6.007 1.723", "Mo 9.494 -6.007 1.723", "Mo 10.403 -0.852 1.729", "Mo 4.946 -0.852 1.729", "Mo 10.390 -4.717 3.916", "Mo 4.933 -4.717 3.916", "Mo 2.198 -4.718 3.929", "Mo 7.656 -4.718 3.929", "Mo 3.103 -7.291 3.933", "Mo 8.560 -7.291 3.933", "Mo 1.301 -2.150 3.935", "Mo 6.758 -2.150 3.935", "Mo 9.478 -2.135 3.946", "Mo 4.021 -2.135 3.946", "Mo 11.294 -7.295 3.951", "Mo 5.837 -7.295 3.951", "Mo 8.589 -3.442 6.145", "Mo 7.649 -0.855 6.145", "Mo 12.198 -5.997 6.145", "Mo 3.132 -3.442 6.145", "Mo 2.191 -0.855 6.145", "Mo 6.741 -5.997 6.145", "Mo 9.457 -5.997 6.149", "Mo 4.000 -5.997 6.149", "Mo 10.391 -0.863 6.156", "Mo 4.934 -0.863 6.156", "Mo 11.296 -3.443 6.157", "Mo 5.839 -3.443 6.157", "Mo 11.189 -7.251 8.374", "Mo 5.732 -7.251 8.374", "Mo 6.822 -2.235 8.391", "Mo 1.364 -2.235 8.391", "Mo 7.699 -4.742 8.409", "Mo 9.539 -2.097 8.409", "Mo 2.242 -4.742 8.409", "Mo 4.081 -2.097 8.409", "Mo 10.375 -4.715 8.414", "Mo 4.918 -4.715 8.414", "Mo 8.494 -7.311 8.420", "Mo 3.036 -7.311 8.420", "Mo 8.898 -3.105 10.603", "Mo 3.441 -3.105 10.603", "Mo 9.149 -6.090 10.621", "Mo 3.692 -6.090 10.621", "Mo 6.300 -4.522 10.624", "Mo 11.757 -4.522 10.624", "Mo 6.185 -1.441 10.630", "Mo 0.728 -1.441 10.630", "Mo 6.528 -7.794 10.631", "Mo 11.985 -7.794 10.631", "Si 2.666 -1.493 12.514", "Si 8.123 -1.493 12.514", "Si 5.377 -3.030 12.515", "Si 10.834 -3.030 12.515", "Si 5.418 -6.131 12.517", "Si 10.875 -6.131 12.517", "Si 2.659 -4.589 12.524", "Si 8.116 -4.589 12.524", "Si 2.690 -7.661 12.558", "Si 8.147 -7.661 12.558", "C 3.599 -6.120 13.139", "C 9.056 -6.120 13.139", "C 3.578 -3.043 13.141", "C 6.315 -4.581 13.141", "C 9.035 -3.043 13.141", "C 11.772 -4.581 13.141", "C 6.324 -7.668 13.152", "C 11.781 -7.668 13.152", "C 6.320 -1.495 13.160", "C 0.863 -1.495 13.160", "Si 3.599 -3.040 15.035", "Si 6.326 -4.584 15.035", "Si 9.056 -3.040 15.035", "Si 11.783 -4.584 15.035", "Si 3.603 -6.123 15.038", "Si 9.060 -6.123 15.038", "Si 6.330 -7.671 15.042", "Si 11.787 -7.671 15.042", "Si 0.878 -1.500 15.044", "Si 6.335 -1.500 15.044", "C 4.521 -7.663 15.637", "C 9.978 -7.663 15.637", "C 7.248 -3.048 15.638", "C 1.791 -3.048 15.638", "C 4.523 -1.499 15.641", "C 9.980 -1.499 15.641", "C 7.245 -6.126 15.643", "C 12.702 -6.126 15.643", "C 4.516 -4.580 15.645", "C 9.973 -4.580 15.645", "Si 4.531 -7.667 17.539", "Si 9.988 -7.667 17.539", "Si 1.800 -3.045 17.541", "Si 7.257 -3.045 17.541", "Si 4.527 -1.503 17.547", "Si 9.984 -1.503 17.547", "Si 7.250 -6.124 17.553", "Si 12.707 -6.124 17.553", "Si 4.523 -4.578 17.558", "Si 9.980 -4.578 17.558", "C 2.709 -1.499 18.113", "C 8.166 -1.499 18.113", "C 8.186 -7.666 18.142", "C 2.728 -7.666 18.142", "C 5.459 -3.044 18.161", "C 10.916 -3.044 18.161", "C 8.165 -4.594 18.169", "C 2.708 -4.594 18.169", "C 5.431 -6.114 18.173", "C 10.889 -6.114 18.173", "Si 2.726 -1.491 20.016", "Si 8.183 -1.491 20.016", "Si 8.151 -7.680 20.033", "Si 2.694 -7.680 20.033", "Si 2.731 -4.570 20.081", "Si 8.188 -4.570 20.081", "Si 5.441 -3.017 20.083", "Si 10.898 -3.017 20.083", "Si 5.461 -6.146 20.094", "Si 10.918 -6.146 20.094", "C 6.365 -7.693 20.551", "C 11.822 -7.693 20.551", "C 3.637 -3.019 20.576", "C 9.094 -3.019 20.576", "C 6.389 -1.478 20.667", "C 0.932 -1.478 20.667", "C 6.383 -4.573 20.770", "C 11.840 -4.573 20.770", "C 9.072 -6.126 20.796", "C 3.615 -6.126 20.796", "Mo 1.304 -2.687 22.587", "Mo 6.761 -2.687 22.587", "Mo 3.325 -7.825 22.623", "Mo 8.782 -7.825 22.623", "Mo 5.062 -5.270 22.640", "Mo 10.519 -5.270 22.640", "Mo 6.013 -7.833 22.688", "Mo 11.470 -7.833 22.688", "Mo 2.300 -5.277 22.689", "Mo 7.757 -5.277 22.689", "Mo 4.056 -2.698 22.696", "Mo 9.513 -2.698 22.696"]}, "notes_on_the_results": {"doubts": ["For the parted cell our DFT code warned of changed_order (in r²SCAN, r²SCAN+rVV10, PBEsol and RPBE).", "For the cell that is parted in the wire our DFT code warned of lost_moment (in PBEsol and RPBE) and unconfirmed_state (in r²SCAN and r²SCAN+rVV10).", "For the parted cell with a perfect face our DFT code warned of changed_order (in r²SCAN, r²SCAN+rVV10, PBEsol and RPBE)."]}, "run_times": ["search for the interface's forms with the learned potentials PET-MAD-XS and PET-MAD, 2 runs (128 atoms): 467 to 506 s each on 16 vCPUs (AMD EPYC, Intel Xeon).", "r²SCAN relaxation of a bulk crystal, in our DFT code, 2 runs (2 to 8 atoms): 8 to 9 s each on 8 vCPUs (AMD EPYC).", "r²SCAN relaxation, in our DFT code, 19 runs (125 to 152 atoms): 9 to 51 s each on one H200.", "r²SCAN relaxation, in our DFT code, 3 runs (126 to 150 atoms): 14 to 34 s each on one H100.", "anneals by molecular dynamics, and relaxations with a learned potential, and not DFT, 2 runs (126 to 128 atoms): 448 s each on one shared H100.", "search for the second interface's translation with the learned potential PET-MAD (150 atoms): 88 s on 8 vCPUs (AMD EPYC).", "search for vacancies and extra atoms with the learned potential PET-MAD (150 atoms): 79 s on 16 vCPUs (Intel Xeon).", "r²SCAN single point, in our DFT code, 7 runs (150 to 152 atoms): 34 to 312 s each on one H200.", "r²SCAN+rVV10 relaxation of a bulk crystal, in our DFT code (2 atoms): 11 s on 8 vCPUs (AMD EPYC).", "r²SCAN+rVV10 single point, in our DFT code, 4 runs (150 to 152 atoms): 31 to 172 s each on one H200.", "PBEsol relaxation of a bulk crystal, in our DFT code (2 atoms): 7 s on 8 vCPUs (AMD EPYC).", "PBEsol single point, in our DFT code, 4 runs (150 to 152 atoms): 22 to 88 s each on one H200.", "RPBE relaxation of a bulk crystal, in our DFT code (2 atoms): 9 s on 8 vCPUs (AMD EPYC).", "RPBE single point, in our DFT code, 4 runs (150 to 152 atoms): 20 to 84 s each on one H200.", "r²SCAN relaxation, in our DFT code, 4 runs (150 to 212 atoms): 55 to 387 s each on 32 vCPUs (Intel Xeon)."]}